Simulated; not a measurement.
{"property": "nucleation of a metal on a surface: a small cluster, flat against heaped", "metal": "Co", "atoms": 6, "substrate": "α-cristobalite SiO₂(101) with 4.9 F per nm²", "series": ["Co clusters on α-cristobalite SiO₂(101) with 4.9 F per nm², by the number of atoms", "Clusters of 6 atoms on α-cristobalite SiO₂(101) with 4.9 F per nm², by the metal", "Clusters of 6 Co atoms, by the substrate"], "slab": "The slab was cut from the bulk crystal, with two sheets of tetrahedra. Its lowest layers are held at the bulk's places, and their cut bonds are capped with H. Its top was annealed with the learned potential PET-MAD-S 1.6, and r²SCAN+rVV10 then chose among several forms. Its cell has 104 atoms.", "method": "Plane-wave PAW DFT, with a dipole correction, a 2×2 k-mesh and 0.03 eV of Gaussian smearing, from which the energies are extrapolated to none. r²SCAN+rVV10 (cutoff 570 eV) chose the structures. PBEsol (510 eV) and rev-vdW-DF2 (510 eV) relaxed those again wherever they give a value, with no wider search. All are on r²SCAN+rVV10's lattice. HSE06+D3(BJ) (510 eV) gives single points on r²SCAN+rVV10's structures. In the DFT code each final energy had a search for lower electronic states with collinear spins, which doesn't try every magnetic order. There is no spin–orbit, zero-point or thermal term, and no vibrations were calculated. The free atom is in each method's lowest state, which needn't be the real atom's.", "search": "The learned potentials PET-MAD-S v1.6.0 and PET-OMat-S v1.0.0 (with D3) and a third one relaxed 546 random, grown and altered starts, and any that split or came within 4.3 Å of its periodic image was dropped. r²SCAN+rVV10 at 450 eV on a 1×1 k-mesh shifted off Γ began to relax 20 of their low structures, and went on with 7, of which 3 had the full settings. A potential also chose some of the relaxations' steps, but every structure here ends on DFT's own forces (at most 0.06 eV/Å, or 0.08 in the other relaxed methods).", "definitions": "A cluster is heaped if an atom sits on top of others, or stands over 1.2 Å above one and clearly further from the slab, so an upright one counts. Any other is called flat, and can be tilted, puckered or even three-dimensional. Either may be a saddle. One under which a bond of the slab has parted counts apart, as reacted. Reactions, alloying and defects weren't searched for. But for their difference, the energies are of the lower of flat and heaped, and a positive binding is a gain.", "known_errors": "This method missed our own marks against measurements. In r²SCAN+rVV10, dimers' binding on metals had a median error of 47% (0.09 eV; always guessing the measured median gives 34%), too strong in 6 of 14, with the right sign in 10 of 11 changes over 0.1 eV. Lone atoms' binding, nearly all on metals, had a median error of 26% (0.53 eV; always guessing the measured median gives 15%), too strong in 21 of 26, with the right sign in 48 of 62 changes over 0.1 eV. Whether the flat cluster of six is the lower gave the observed wetting in 50 of 59 pairs, and wrongly said 'wets' in 9 and 'does not wet' in 0, while guessing that metals alone are wetted gets 50. No nitride, silica or passivated face was among these. A search of twice the effort from another seed, on 25 random pairs of this sort, ended over 0.1 eV lower for 8 of 129 structures and as much higher for 1 (by at most 1.2 eV, or 11% of that one's binding against free atoms). It found 6 forms that the first hadn't, and missed 3. With a denser mesh (and a metal one layer thicker) or a wider sheet, the binding per atom of 12 clusters of four against free atoms moved by at most 0.09 eV (2%). Heaped less flat moved by at most 0.11 eV (10% of its mean size), but for one case whose new search missed the lowest heap, by 2.0 eV.", "doubts": ["Some of these results are doubtful; see the notes after them."], "energies_eV": {"heaped less flat, for the whole cluster (positive if flat is lower)": {"r²SCAN+rVV10": -2.0, "HSE06+D3(BJ)": -1.49}, "binding per atom, against lone adatoms": {"r²SCAN+rVV10": 2.29, "PBEsol": 3.22, "rev-vdW-DF2": 2.73, "HSE06+D3(BJ)": 1.64}, "binding of the last atom, against a lone adatom": {"r²SCAN+rVV10": 3.23, "PBEsol": 4.75, "rev-vdW-DF2": 4.12}, "energy per atom over the bulk metal": {"r²SCAN+rVV10": 2.32, "PBEsol": 2.44, "rev-vdW-DF2": 2.3}, "binding per atom, against free atoms": {"r²SCAN+rVV10": 2.57, "PBEsol": 3.38, "rev-vdW-DF2": 2.87, "HSE06+D3(BJ)": 1.72}, "binding against two clusters, of 4 and 2 atoms": {"r²SCAN+rVV10": 3.97, "PBEsol": 4.87, "rev-vdW-DF2": 4.64, "HSE06+D3(BJ)": 3.13}, "binding against two clusters, of 3 and 3 atoms": {"r²SCAN+rVV10": 4.47, "PBEsol": 5.22, "rev-vdW-DF2": 4.71}}, "agreement_on_the_sign": {"heaped less flat, for the whole cluster (positive if flat is lower)": "all 2 methods agree", "binding per atom, against lone adatoms": "all 4 methods agree"}, "changes_of_form": ["In PBEsol the flat cluster became heaped.", "In rev-vdW-DF2 the flat cluster became heaped."], "structures_in_r²SCAN+rVV10": {"surface_cell_ang": [[12.86, 0.0], [-2.05, 12.69]], "flat": {"shape": "planar", "raised_atoms": 0, "distances_between_neighbours_ang": [2.26, 2.26, 2.26, 2.27, 2.28, 2.28, 2.28, 2.28, 2.29], "each_atom's_nearest_in_the_slab_ang": ["F 2.31", "F 2.53", "O 3.71", "O 2.29", "O 3.54", "F 2.74"], "heights_over_the_clean_slab's_highest_atom_but_H_ang": [1.39, 1.32, 1.54, 0.8, 1.37, 1.41], "largest_move_of_a_slab_atom_but_H_ang": 0.24, "bader_charge_e": 0.22, "atoms'_Hirshfeld_moments_muB": [2.0, 1.9, 2.1, 1.9, 2.1, 2.0], "moment_of_the_cell_muB": 12.0, "highest_filled_and_lowest_empty_level_on_the_mesh_from_the_vacuum_eV": [-4.05, -3.09], "binding_within_the_cluster_lifted_off_and_frozen_eV": 12.4, "binding_of_that_frozen_cluster_to_the_slab_eV": 1.01, "distance_to_its_periodic_image_ang": 8.7, "atoms_from_its_middle_ang": ["Co 1.65 2.05 0.09", "Co 1.31 -0.21 0.01", "Co 0.81 -2.43 0.23", "Co -0.76 -0.95 -0.50", "Co -2.56 0.33 0.06", "Co -0.45 1.21 0.11"], "nearest_slab_atoms_ang": ["O -1.16 -1.36 -2.72", "F 2.78 3.54 -1.27", "F 3.09 -0.28 -1.77", "F -0.93 3.05 -1.86", "F -2.67 -2.95 -1.36", "Si -2.48 -2.30 -2.77", "Si -0.15 -0.54 -3.70"]}, "heaped": {"shape": "three-dimensional", "raised_atoms": 3, "distances_between_neighbours_ang": [2.24, 2.28, 2.28, 2.28, 2.29, 2.29, 2.33, 2.34, 2.35, 2.38, 2.38, 2.49, 3.23, 3.24], "each_atom's_nearest_in_the_slab_ang": ["F 2.04", "F 3.87", "O 2.28", "O 2.00", "F 3.87", "Si 3.97"], "heights_over_the_clean_slab's_highest_atom_but_H_ang": [1.07, 2.11, 0.38, 0.51, 2.57, 2.65], "largest_move_of_a_slab_atom_but_H_ang": 1.56, "bader_charge_e": 0.8, "atoms'_Hirshfeld_moments_muB": [2.2, 2.4, 2.1, 2.1, 2.5, 2.5], "moment_of_the_cell_muB": 14.0, "highest_filled_and_lowest_empty_level_on_the_mesh_from_the_vacuum_eV": [-4.37, -3.58], "binding_within_the_cluster_lifted_off_and_frozen_eV": 14.43, "binding_of_that_frozen_cluster_to_the_slab_eV": 0.98, "distance_to_its_periodic_image_ang": 9.9, "atoms_from_its_middle_ang": ["Co -1.56 -0.17 -0.48", "Co 1.49 0.14 0.56", "Co 0.65 -1.08 -1.17", "Co 0.25 1.21 -1.04", "Co -0.27 -1.23 1.02", "Co -0.57 1.13 1.10"], "nearest_slab_atoms_ang": ["O 0.15 1.86 -2.93", "F -2.49 -0.42 -2.28", "O 1.29 -1.57 -3.31", "Si -1.22 0.69 -2.79", "F 2.46 -2.95 -1.56", "Si 2.67 -2.37 -3.01", "F -1.10 -3.49 -2.00", "Si 1.16 2.55 -3.96", "Si 0.11 -1.49 -4.47", "O -0.80 -0.25 -4.10"]}}, "states_in_HSE06+D3(BJ)": {"flat": {"moment_of_the_cell_muB": 12.0, "highest_filled_and_lowest_empty_level_on_the_mesh_from_the_vacuum_eV": [-4.27, -2.57]}, "heaped": {"moment_of_the_cell_muB": 14.0, "highest_filled_and_lowest_empty_level_on_the_mesh_from_the_vacuum_eV": [-4.87, -2.54]}, "clean slab": {"band_edges_from_the_vacuum_on_a_2x2_mesh_through_Gamma_eV": [-10.29, -2.06]}, "D3's_part_of_heaped_less_flat_which_can_jump_with_coordination_eV": 0.18}, "lone_adatom": {"binding_against_the_free_atom_eV": {"r²SCAN+rVV10": 0.28, "PBEsol": 0.16, "rev-vdW-DF2": 0.15, "HSE06+D3(BJ)": 0.08}, "in_r²SCAN+rVV10": {"each_atom's_nearest_in_the_slab_ang": ["O 2.28"], "heights_over_the_clean_slab's_highest_atom_but_H_ang": [0.57], "largest_move_of_a_slab_atom_but_H_ang": 0.1, "bader_charge_e": 0.09, "atoms'_Hirshfeld_moments_muB": [2.9], "moment_of_the_cell_muB": 3.0, "highest_filled_and_lowest_empty_level_on_the_mesh_from_the_vacuum_eV": [-4.56, -3.17]}}, "free_atom's_unpaired_electrons": {"r²SCAN+rVV10": 3.0, "PBEsol": 3.0, "rev-vdW-DF2": 3.0, "HSE06+D3(BJ)": 3.0}, "bulk_metal_cohesive_energy_eV": {"r²SCAN+rVV10": 4.89, "PBEsol": 5.82, "rev-vdW-DF2": 5.17}, "fcc_Co_over_the_hcp_that_is_the_reference_eV": {"r²SCAN+rVV10": -0.04, "PBEsol": 0.02, "rev-vdW-DF2": 0.02}, "clean_slab_in_r²SCAN+rVV10": {"band_edges_from_the_vacuum_on_a_2x2_mesh_through_Gamma_eV": [-9.39, -2.32]}, "other_runs": "Those of the lone adatom, the clean slab and the other references are in this pair's record of two atoms, and each smaller cluster's in its own.", "notes_on_the_results": {"doubts": ["With 3, 4 and 5 Co a reacted structure lies lower in r²SCAN+rVV10, so the intact ones that the energies use are only metastable.", "The program questioned the state or energy of the flat cluster in HSE06+D3(BJ) (unfinished_search) and the heaped cluster in HSE06+D3(BJ) (dispersion_reference_change)."]}, "run_times": ["relaxations with a learned potential, and not DFT, 4 runs (110 atoms): 2 to 43 s each on one shared H100.", "search for a cluster's structures on the learned potential PET-MAD-S v1.6.0 (110 atoms): 1,126 s on 8 vCPUs (AMD EPYC).", "search for a cluster's structures on the learned potential PET-OMat-S v1.0.0 (110 atoms): 1,241 s on 8 vCPUs (AMD EPYC).", "r²SCAN+rVV10 points of a first look at a cluster (first steps chosen on PET-MAD-S v1.6.0, corrected to them), in the DFT code, 5 runs (110 atoms): 263 to 471 s each on 8 vCPUs (AMD EPYC, Intel Xeon).", "r²SCAN+rVV10 points of a first look at a cluster (first steps chosen on PET-OMat-S v1.0.0, corrected to them), in the DFT code, 8 runs (110 atoms): 313 to 693 s each on 8 vCPUs (AMD EPYC, Intel Xeon).", "r²SCAN+rVV10 points of a first look at a cluster, in the DFT code, 7 runs (110 atoms): 211 to 871 s each on 8 vCPUs (AMD EPYC, Intel Xeon).", "r²SCAN+rVV10 points that relax a cluster (first steps chosen on PET-OMat-S v1.0.0, corrected to them), in the DFT code, 3 runs (110 atoms): 609 to 1,288 s each on 8 vCPUs (AMD EPYC, Intel Xeon).", "r²SCAN+rVV10 points that relax a cluster, in the DFT code, 3 runs (110 atoms): 287 to 373 s each on 8 vCPUs (Intel Xeon).", "r²SCAN+rVV10 points that relax a cluster (first steps chosen on PET-MAD-S v1.6.0, corrected to them), in the DFT code (110 atoms): 1,304 s on 8 vCPUs (Intel Xeon).", "r²SCAN+rVV10 points that relax a cluster, with the search for lower states (first steps chosen on PET-OMat-S v1.0.0, corrected to them), in the DFT code (110 atoms): 972 s on 16 vCPUs (AMD EPYC).", "r²SCAN+rVV10 points that relax a cluster, with the search for lower states, in the DFT code, 2 runs (110 atoms): 1,147 to 5,455 s each on 16 vCPUs (AMD EPYC, Intel Xeon).", "PBEsol points that relax a cluster, with the search for lower states (first steps chosen on PET-OMat-S v1.0.0, corrected to them), in the DFT code (110 atoms): 954 s on 16 vCPUs (AMD EPYC).", "rev-vdW-DF2 points that relax a cluster, with the search for lower states (first steps chosen on PET-OMat-S v1.0.0, corrected to them), in the DFT code (110 atoms): 1,253 s on 16 vCPUs (AMD EPYC).", "HSE06+D3(BJ) single point of a cluster on its slab, with the search for lower states, in the DFT code, 2 runs (110 atoms): 277 to 629 s each on one H200.", "r²SCAN+rVV10 single points of a cluster lifted off its slab, with the search for lower states, in the DFT code, 2 runs (6 atoms): 822 to 994 s each on 8 vCPUs (AMD EPYC).", "PBEsol points that relax a cluster, with the search for lower states, in the DFT code (110 atoms): 740 s on 16 vCPUs (AMD EPYC).", "rev-vdW-DF2 points that relax a cluster, with the search for lower states, in the DFT code (110 atoms): 633 s on 16 vCPUs (AMD EPYC)."]}